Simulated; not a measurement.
{"series": "Wet etching by HF₂⁻, with 3 further water molecules: Ge(SiH₃)–SiH₃, with OH or F on the centre", "what_changes": "the number of F groups on the centre", "about": "These values are gathered from the members' own records, and the series may have further members that aren't given here. A pair of members is compared in the methods that have both. The methods disagree on it if two put it in opposite orders, each by more than any stated margin, and it's otherwise too close to tell if one is within that margin. Signs are counted likewise. A percentage is null where the mean size is within the margin. Agreement between methods doesn't show that they're right.", "quantities": [{"quantity": "the free-energy barrier at 25 °C, in kJ/mol, as the largest rise from the separate reactants, their complex or an intermediate", "methods_and_checks": ["Each cluster is a free molecule, whose name gives the bond that breaks after a dash, or as atoms 1 and 2 of its SMILES, and one step's rate isn't a film's etch rate. The functionals' values are def2-TZVPD single points by PySCF 2.15.1, in SMD water unless another continuum is named, on B3LYP-D4's structures, which a learned potential proposed, and with B3LYP-D4's vibrations. Any CCSD(T) is Psi4 1.11's DLPNO, with MP2's correction to the basis limit and ωB97M-V's solvation. The separate reactants are the cluster alone, and the etchant with its waters, each at 1 mol/L but for water, which is pure. Every method's barrier is along the path whose top is the lowest found by ωB97M-V, though it may start from a minimum beside that path, and every method's highest free energy is on that same path, which needn't be the lowest by the other methods. These calculations missed their check against measurements. ωB97M-V's barriers are 13 kJ/mol (17%) off on average for molecules in water, and order 49 of 53 clearly different pairs rightly, but its differences are about as far off as the measured ones are large. Against films' etch rates it's 27 kJ/mol (30%) off for Si, Ge and their compounds, and 44 (54%) too low for metals' oxides. It orders only 24 of 35 clear pairs of films rightly, and wrongly makes nitride faster than silica in dilute HF, and Ge slower than Si in H₂O₂."], "members": [{"member": "Ge(SiH₃)(OH)₂–SiH₃", "note": "Associative.", "ωB97M-V": 141.5, "PBE0-D3(BJ)": 136.9, "r²SCAN-D4": 130.9, "LC-ωPBE-D3(BJ)": 159.3, "CCSD(T)": 159.6, "ωB97M-V in C-PCM": 131.7}, {"member": "Ge(SiH₃)(OH)F–SiH₃", "note": "Associative.", "ωB97M-V": 153.2, "PBE0-D3(BJ)": 148.7, "r²SCAN-D4": 136.1, "LC-ωPBE-D3(BJ)": 167.4, "ωB97M-V in C-PCM": 148.4}, {"member": "Ge(SiH₃)F₂–SiH₃", "note": "Associative. Its record lists a doubt.", "ωB97M-V": 151.1, "PBE0-D3(BJ)": 152.9, "r²SCAN-D4": 135.4, "LC-ωPBE-D3(BJ)": 171.6, "ωB97M-V in C-PCM": 153.4}], "agreement": {"margin": 4.0, "all methods": {"on_each_member's_sign": {"agree": 3, "disagree": 0}, "on_each_pair's_order": {"agree": 2, "disagree": 0, "too_close_to_tell": 1}}, "PBE0-D3(BJ) against ωB97M-V": {"on_each_member's_sign": {"agree": 3, "disagree": 0}, "on_each_pair's_order": {"agree": 2, "disagree": 0, "too_close_to_tell": 1}, "mean_difference": -2.43, "mean_absolute_difference_as_percent_of_the_mean_size": 2.4, "mean_absolute_difference_in_changes_between_members_as_percent_of_their_mean_size": 54.7}, "r²SCAN-D4 against ωB97M-V": {"on_each_member's_sign": {"agree": 3, "disagree": 0}, "on_each_pair's_order": {"agree": 2, "disagree": 0, "too_close_to_tell": 1}, "mean_difference": -14.5, "mean_absolute_difference_as_percent_of_the_mean_size": 9.7, "mean_absolute_difference_in_changes_between_members_as_percent_of_their_mean_size": 55.6}, "LC-ωPBE-D3(BJ) against ωB97M-V": {"on_each_member's_sign": {"agree": 3, "disagree": 0}, "on_each_pair's_order": {"agree": 2, "disagree": 0, "too_close_to_tell": 1}, "mean_difference": 17.5, "mean_absolute_difference_as_percent_of_the_mean_size": 11.8, "mean_absolute_difference_in_changes_between_members_as_percent_of_their_mean_size": 53.8}, "ωB97M-V in C-PCM against ωB97M-V": {"on_each_member's_sign": {"agree": 3, "disagree": 0}, "on_each_pair's_order": {"agree": 2, "disagree": 0, "too_close_to_tell": 1}, "mean_difference": -4.1, "mean_absolute_difference_as_percent_of_the_mean_size": 3.8, "mean_absolute_difference_in_changes_between_members_as_percent_of_their_mean_size": 103.4}}}, {"quantity": "the path's highest free energy above the separate reactants at 25 °C, in kJ/mol", "methods_and_checks": ["Each cluster is a free molecule, whose name gives the bond that breaks after a dash, or as atoms 1 and 2 of its SMILES, and one step's rate isn't a film's etch rate. The functionals' values are def2-TZVPD single points by PySCF 2.15.1, in SMD water unless another continuum is named, on B3LYP-D4's structures, which a learned potential proposed, and with B3LYP-D4's vibrations. Any CCSD(T) is Psi4 1.11's DLPNO, with MP2's correction to the basis limit and ωB97M-V's solvation. The separate reactants are the cluster alone, and the etchant with its waters, each at 1 mol/L but for water, which is pure. Every method's barrier is along the path whose top is the lowest found by ωB97M-V, though it may start from a minimum beside that path, and every method's highest free energy is on that same path, which needn't be the lowest by the other methods. These calculations missed their check against measurements. ωB97M-V's barriers are 13 kJ/mol (17%) off on average for molecules in water, and order 49 of 53 clearly different pairs rightly, but its differences are about as far off as the measured ones are large. Against films' etch rates it's 27 kJ/mol (30%) off for Si, Ge and their compounds, and 44 (54%) too low for metals' oxides. It orders only 24 of 35 clear pairs of films rightly, and wrongly makes nitride faster than silica in dilute HF, and Ge slower than Si in H₂O₂."], "members": [{"member": "Ge(SiH₃)(OH)₂–SiH₃", "ωB97M-V": 141.5, "PBE0-D3(BJ)": 136.9, "r²SCAN-D4": 130.9, "LC-ωPBE-D3(BJ)": 159.3, "CCSD(T)": 159.6, "ωB97M-V in C-PCM": 131.7}, {"member": "Ge(SiH₃)(OH)F–SiH₃", "ωB97M-V": 153.2, "PBE0-D3(BJ)": 148.7, "r²SCAN-D4": 136.1, "LC-ωPBE-D3(BJ)": 167.4, "ωB97M-V in C-PCM": 148.4}, {"member": "Ge(SiH₃)F₂–SiH₃", "ωB97M-V": 151.1, "PBE0-D3(BJ)": 152.9, "r²SCAN-D4": 135.4, "LC-ωPBE-D3(BJ)": 171.6, "ωB97M-V in C-PCM": 153.4}], "agreement": {"margin": 4.0, "all methods": {"on_each_member's_sign": {"agree": 3, "disagree": 0}, "on_each_pair's_order": {"agree": 2, "disagree": 0, "too_close_to_tell": 1}}, "PBE0-D3(BJ) against ωB97M-V": {"on_each_member's_sign": {"agree": 3, "disagree": 0}, "on_each_pair's_order": {"agree": 2, "disagree": 0, "too_close_to_tell": 1}, "mean_difference": -2.43, "mean_absolute_difference_as_percent_of_the_mean_size": 2.4, "mean_absolute_difference_in_changes_between_members_as_percent_of_their_mean_size": 54.7}, "r²SCAN-D4 against ωB97M-V": {"on_each_member's_sign": {"agree": 3, "disagree": 0}, "on_each_pair's_order": {"agree": 2, "disagree": 0, "too_close_to_tell": 1}, "mean_difference": -14.5, "mean_absolute_difference_as_percent_of_the_mean_size": 9.7, "mean_absolute_difference_in_changes_between_members_as_percent_of_their_mean_size": 55.6}, "LC-ωPBE-D3(BJ) against ωB97M-V": {"on_each_member's_sign": {"agree": 3, "disagree": 0}, "on_each_pair's_order": {"agree": 2, "disagree": 0, "too_close_to_tell": 1}, "mean_difference": 17.5, "mean_absolute_difference_as_percent_of_the_mean_size": 11.8, "mean_absolute_difference_in_changes_between_members_as_percent_of_their_mean_size": 53.8}, "ωB97M-V in C-PCM against ωB97M-V": {"on_each_member's_sign": {"agree": 3, "disagree": 0}, "on_each_pair's_order": {"agree": 2, "disagree": 0, "too_close_to_tell": 1}, "mean_difference": -4.1, "mean_absolute_difference_as_percent_of_the_mean_size": 3.8, "mean_absolute_difference_in_changes_between_members_as_percent_of_their_mean_size": 103.4}}}]}